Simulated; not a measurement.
{"formula": "La3Ni2Si2", "space_group": "Immm", "property": "orbital make-up of the electronic states", "method": {"name": "r²SCAN, with Löwdin's projections of the states", "program": "our DFT code", "known_error": "In our tests on 61 crystals, our DFT code and VASP agreed within 0.05 eV on a centre and 1 point on a share nine times in ten, but another choice of orbitals often changes a share by 10 to 60% of itself, and typically moves a centre by 0.1 eV, or by 0.3 for an early metal's d and 0.7 for a metal's p."}, "notes": ["Our DFT code projects the states on free atoms' orbitals, made orthogonal by Löwdin's method, and our own script averages over energy, so counts and shares are approximate.", "A shell's centre is the mean energy of the middle 80% of its filled states, over all its element's atoms, and its marks are the means around their 10% and 90% points. Its count includes its share of the bonds, so a formally empty shell has one too.", "Energies are from the Fermi level, and states are counted down to −12 eV, or −17 for La 5d and Si 3p. A shell may have gaps between its marks, so its centre is a mean and needn't be a level. Weight in a distant band can pull a mark far out, and the centre too.", "Densities of states are of both spins, and are converged to about 5%, except beside narrow peaks and in dips. Those at the Fermi level are averaged over about 0.1 eV, so beside a steep edge they take in its tail.", "The rest of the states lies in shells that aren't named, such as most elements' outer s, or in no orbital, as between the atoms. Most metals' empty p shells aren't projected on, so their neighbours' counts and shares take in part of that weight.", "The d shell of La is wide enough to take in part of the neighbours' states, so its weight in the filled states and at the Fermi level can be too high.", "The f shell of La is empty in the free atom, so its count is mixed in from other states, and its weight in the filled states and at the Fermi level depends much on the projection."], "structure": {"cell": {"a": 4.203, "b": 4.391, "c": 17.53}, "sites": [["La", "2a", 0, 0, 0], ["La", "4j", 0.5, 0, 0.1793], ["Ni", "4i", 0, 0, 0.4306], ["Si", "4j", 0.5, 0, 0.368]], "relaxed_in": "r²SCAN", "starting_structure": "a guess, made by putting other elements into another crystal's structure, and relaxing or resizing it with learned potentials"}, "values": {"filled_shells": {"La 5d": {"electrons_per_atom": 2.2, "centre_eV": -2.05, "lower_mark_eV": -6.0, "upper_mark_eV": -0.3}, "La 4f": {"electrons_per_atom": 0.2, "centre_eV": -1.43, "lower_mark_eV": -3.8, "upper_mark_eV": -0.2}, "Ni 3d": {"electrons_per_atom": 8.9, "centre_eV": -1.93, "lower_mark_eV": -2.8, "upper_mark_eV": -0.8}, "Si 3p": {"electrons_per_atom": 3.1, "centre_eV": -2.16, "lower_mark_eV": -3.8, "upper_mark_eV": -0.5}}, "states_at_the_fermi_level_per_eV_per_atom": 0.79, "mean_states_per_eV_per_atom_in_ranges_from_the_fermi_level": {"−1.5 to 0 eV": 0.97, "−0.3 to 0 eV": 0.72, "0 to 0.3 eV": 0.87, "0 to 1.5 eV": 0.84}, "shares_at_the_fermi_level_percent": {"La 5d": 43, "Ni 3d": 23, "Si 3p": 20, "La 4f": 4, "the rest": 11}, "states_at_the_fermi_level_per_eV_per_atom_of_its_element": {"La 5d": 0.78, "La 4f": 0.077, "Ni 3d": 0.63, "Si 3p": 0.54}}, "ground_state": {"method": "r²SCAN", "program": "our DFT code", "energy_above_hull_meV_per_atom": 48, "magnetic_order": "none"}, "notes_on_the_results": {"notes": ["Within 1.5 eV of the Fermi level the density of states, per eV and atom and averaged over about 0.1 eV, is highest (1.41) at −1.20 eV. Within 1.5 eV of the Fermi level it is lowest (0.57) at the upper end of that range."]}, "run_times": {"this_property": ["Our DFT code, r²SCAN single point with density of states (7 atoms, 9×9×9 k-mesh, 16×16×16 k-mesh for the density of states): 24 s on 16 vCPUs (AMD EPYC)."]}}